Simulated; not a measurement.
{"formula": "Co8IrS8", "space_group": "Fm-3m", "property": "magnetic ordering temperature, exchange couplings and magnons", "method": {"name": "r²SCAN linear response, with a classical Monte Carlo", "program": "The DFT code and UppASD 6.0.2"}, "notes": ["The spins are turned slightly, with all the electrons free to relax, and the energy is mapped on E = −Σ J e·e over pairs of unit vectors, so a positive J favours parallel spins.", "The model leaves out anisotropy, which can hold a collinear order against a small gain.", "The Curie–Weiss temperature is much rougher than an ordering temperature, and can have the wrong sign where couplings compete.", "A coupling's neighbours are the number of such pairs that an atom of its first site has, on average.", "The values leave out spin–orbit coupling."], "caution": "Some of these results are doubtful; see the notes after them.", "structure": {"cell": {"a": 9.816}, "sites": [["Co", "32f", 0.3741, 0.3741, 0.3741], ["Ir", "4a", 0, 0, 0], ["S", "8c", 0.25, 0.25, 0.25], ["S", "24e", 0.2429, 0, 0]], "relaxed_in": "r²SCAN", "starting_structure": "a guess, made by putting other elements into another crystal's structure, and relaxing or resizing it with learned potentials"}, "values": {"neel_temperature_K": null, "mean_field_temperature_K": null, "curie_weiss_temperature_K": -354, "model_keeps_the_order": false, "magnon_bandwidth_meV": null, "mean_spins_with_what_they_induce_μB": {"Co": 0.38}, "chief_couplings": [{"pair": "Co–Co", "distance_Å": 2.47, "neighbours": 2, "spins": "parallel", "J_meV": -2.9}, {"pair": "Co–Co", "distance_Å": 2.47, "neighbours": 1, "spins": "opposed", "J_meV": -1.7}, {"pair": "Co–Co", "distance_Å": 3.45, "neighbours": 3, "spins": "67% opposed", "J_meV": -10.4}, {"pair": "Co–Co", "distance_Å": 3.5, "neighbours": 3, "spins": "67% opposed", "J_meV": -5.0}, {"pair": "Co–Co", "distance_Å": 4.24, "neighbours": 3, "spins": "opposed", "J_meV": -3.4}, {"pair": "Co–Co", "distance_Å": 4.28, "neighbours": 1, "spins": "opposed", "J_meV": -6.3}, {"pair": "Co–Co", "distance_Å": 5.48, "neighbours": 12, "spins": "33% opposed", "J_meV": -0.8}]}, "ground_state": {"method": "r²SCAN", "program": "dft", "energy_above_hull_meV_per_atom": 29, "magnetic_order": "antiferromagnetic", "kind_of_order_is_decided_in_this_method": false}, "notes_on_the_results": {"notes": ["The state that began with all its spins parallel has lost its moments, and lies 1.9 meV per spin above this order in r²SCAN, which is far less than parallel spins do in the model. So its spins don't follow the model, and none of these values can be relied on.", "In this calculation it is a metal.", "All of one atom's couplings add up to: Co +17.5 meV. In such a sum each counts as positive where it favours this order. The model fades them out between 12 and 24 Å, and each sum is of the faded ones, though the chief couplings are given whole. Couplings that aren't listed change these sums markedly. Pairs that the crystal's symmetry relates have different couplings in this order, which no Heisenberg model on a rigid lattice would give. The couplings are therefore averaged, and then add up to: Co +22.5 meV. In the model, parallel spins lie 57 meV per spin above this order, with the structure held.", "Cooled in UppASD, the model ends in a spiral or canted state, 1.8 meV per spin below this order. That gain is 13.7% of the cooled state's energy. In that state the Co–Co pairs at 3.45 Å that are opposed in this order have a mean cosine of −0.34, and the Co–Co pairs at 3.45 Å that are parallel in this order have a mean cosine of −0.32. That is for the averaged couplings. With those that were calculated, a small turn lowers this order's energy markedly, so a canted state or another order may lie lower.", "In a classical Monte Carlo (UppASD) the cooled state orders at 31 K, against 100 K in mean field. Since that state isn't the collinear order that was calculated, neither of its temperatures is given as a value. Couplings from small turns may not hold so far from the calculated order, so they suggest only that turning some spins would lower it. Moments this small change their size as they turn, which the model leaves out, so the temperatures may be wrong by a factor of two or more.", "The response is on a k-mesh of 343 points, with a smearing of 0.1 eV.", "A metal's distant couplings converge slowly. In our test on 142 metals of up to 16 atoms, by the force theorem, a k-mesh 1.5 times as fine, with the couplings faded out by 36 Å, changed the mean-field temperature by a median 1%. It changed those stiffnesses and magnon speeds that we would give as values by a median 3%, and one in ten by over 14%, and it reversed the order's stability against small turns in 9 of the metals.", "The remaining notes are on the crystal's structure and ground state.", "The magnetic order is undecided, since the lowest states are too close to rank with confidence. DFT often gives a metal weak moments that the real one lacks, so this one's may not be real."]}, "run_times": {"this_property": ["r²SCAN single point (17 atoms, 75 k-points, spin-polarised, light settings): 32 s on 4 vCPUs (Intel Xeon).", "r²SCAN single point with exchange couplings (17 atoms, 7×7×7 k-mesh, spin-polarised): 27 min on 16 vCPUs (Intel Xeon).", "UppASD, classical Heisenberg Monte Carlo temperature scan with the model's ground state (8 spins and 7,748 couplings per cell, supercells of some thousands of spins): 15 min on 4 vCPUs (Intel Xeon).", "Together these used 8.3 vCPU-hours."]}}